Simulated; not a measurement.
{"formula": "La4ZrSn3", "space_group": "I4/mcm", "property": "magnetic ordering temperature, exchange couplings and magnons", "method": {"name": "r²SCAN linear response, with a classical Monte Carlo", "program": "The DFT code and UppASD 6.0.2"}, "notes": ["The spins are turned slightly, with all the electrons free to relax, and the energy is mapped on E = −Σ J e·e over pairs of unit vectors, so a positive J favours parallel spins.", "The Curie–Weiss temperature is much rougher than an ordering temperature, and can have the wrong sign where couplings compete.", "A coupling's neighbours are the number of such pairs that an atom of its first site has, on average.", "The values leave out spin–orbit coupling.", "The remaining notes are on the crystal's structure and ground state.", "r²SCAN can give a metal moments that are too large, or that the real one lacks, and can choose the wrong order."], "caution": "Some of these results are doubtful; see the notes after them.", "values": {"curie_temperature_K": 120, "mean_field_temperature_K": 347, "curie_weiss_temperature_K": 347, "model_keeps_the_order": true, "magnon_bandwidth_meV": 241, "spin_wave_stiffness_meV_Å2": 204, "exchange_stiffness_pJ_per_m": 0.79, "mean_spins_with_what_they_induce_μB": {"Zr": 2.34}, "chief_couplings": [{"pair": "Zr–Zr", "distance_Å": 3.11, "neighbours": 2, "J_meV": 54.4}, {"pair": "Zr–Zr", "distance_Å": 6.23, "neighbours": 2, "J_meV": -23.4}, {"pair": "Zr–Zr", "distance_Å": 9.35, "neighbours": 2, "J_meV": 4.7}, {"pair": "Zr–Zr", "distance_Å": 9.35, "neighbours": 8, "J_meV": 3.5}, {"pair": "Zr–Zr", "distance_Å": 10.79, "neighbours": 4, "J_meV": -2.5}, {"pair": "Zr–Zr", "distance_Å": 10.79, "neighbours": 4, "J_meV": 1.5}]}, "structure": {"cell": {"a": 12.465, "c": 6.228}, "sites": [["La", "16k", 0.09, 0.2257, 0], ["Zr", "4b", 0, 0.5, 0.25], ["Sn", "4a", 0, 0, 0.25], ["Sn", "8h", 0.1485, 0.6485, 0]], "relaxed_in": "r²SCAN", "starting_structure": "a guess, made by putting other elements into another crystal's structure, and relaxing or resizing it with learned potentials"}, "ground_state": {"method": "r²SCAN", "program": "dft", "energy_above_hull_meV_per_atom": 4, "magnetic_order": "ferromagnetic"}, "notes_on_the_results": {"notes": ["In this calculation it is a metal. The moment on La (0.29 μB) counts as induced, and not as a spin. Induced moments are by Hirshfeld's partitioning.", "All of one atom's couplings add up to: Zr +89.6 meV. The model fades them out between 12 and 24 Å, and each sum is of the faded ones, though the chief couplings are given whole.", "In the model this order is stable against every small turn, so no spiral, canting or other order lies lower.", "Couplings that oppose this order cancel 44% of those that favour it. The Monte Carlo's figure is sensitive to errors in that share.", "The magnons are from linear spin-wave theory without anisotropy. The higher magnons would be broadened by the electrons' spin flips.", "The response is on a k-mesh of 192 points, with a smearing of 0.1 eV.", "A metal's distant couplings converge slowly. In our test on 142 metals of up to 16 atoms, by the force theorem, a k-mesh 1.5 times as fine, with the couplings faded out by 36 Å, changed the mean-field temperature by a median 1%. It changed those stiffnesses and magnon speeds that we would give as values by a median 3%, and one in ten by over 14%, and it reversed the order's stability against small turns in 9 of the metals."]}, "run_times": {"this_property": ["r²SCAN single point (16 atoms, 45 k-points, spin-polarised, light settings): 29 s on 4 vCPUs (AMD EPYC).", "r²SCAN single point with exchange couplings (16 atoms, 192 k-points, spin-polarised): 17 min on 16 vCPUs (Intel Xeon).", "UppASD, classical Heisenberg Monte Carlo temperature scan with the model's ground state and spin waves (2 spins and 242 couplings per cell, supercells of some thousands of spins): 2.2 min on 2 vCPUs (AMD EPYC).", "Together these used 4.7 vCPU-hours."]}}